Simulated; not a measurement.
{"property": "local vibrational modes of a defect", "host": "quartz-type GeO₂", "formula": "GeO2", "defect": "N on a site of O paired with N on a site of O", "symbol": "N_O–N_O", "charge": "+1", "space_group_of_the_host": "P3_121", "series": ["Local modes of N on a site of O paired with another defect, in quartz-type GeO₂", "Local modes of N_O–N_O in quartz-type GeO₂, by charge", "Local modes of N_O–N_O(+1) across hosts"], "method": "Every value is calculated by DFT, and not measured, in the plane-wave PAW program VASP 6.6.1, and is in the meta-GGA r²SCAN unless it's under another method's name. The cell has 72 sites, on the lattice of r²SCAN in our DFT code, with one mean-value k-point, a cutoff of 500 eV and the PAW files Ge_d, N_GW_new and O_GW_new. Its charge has a uniform background, and its forces no correction for that. Each run began with a rough one in PBEsol, from neutral atoms, whose mismatch in charge can set off a BRMIX warning there. The form and spin that it starts from were the lowest at this charge in HSE06, in a search of many sites, shapes and spins in our DFT code, on an earlier build, in which this charge is stable for some Fermi levels. That leaves out states whose carrier spreads into the host's bands. Such a search misses a lower form in about 4% of cases. r²SCAN relaxed that start, and moved each light atom (N#2 and N#1) by ±0.02 Å along three axes. The other force constants began as the perfect supercell's in r²SCAN, with guessed springs for new bonds. Those that a local mode needs were then calculated, by further moves along it, until at least 95% of it lay along calculated moves. That analysis is by our own code. To compare methods, the screened hybrid HSE06 and the GGAs PBEsol and RPBE were each set to relax the defect in that cell, and to move it there along the highest of those modes, up to three (only the highest of a degenerate set), allowing for a small change in their shape. All keep that one lattice. Each method's own would change its values. There is no dispersion term, spin–orbit coupling, temperature or zero-point expansion of the lattice.", "lab_check": "For modes of heavier atoms, r²SCAN passed a check against 45 measured lines in semiconductors, with none in an oxide. It found no mode for one. Its harmonic values of the rest were 2.0% off on average and 9% at worst, and its changes between defects in one host were 8% off, with the right sign in 269 of the 270 that were over 3%. HSE06 was about 2% off, and PBEsol and RPBE 3 to 4% too low. Over both H and heavier atoms, 45 isotope shifts were 4.6% off. Most of the measured lines were read in abstracts, reviews and tables, and no mode in a gap of the host's bands was among them.", "known_error": "In 95 defects in oxides, nitrides and other crystals with wide gaps, a cell of about twice this size changed local modes by 0.5% on average and 2.6% at most, but for one that relaxed otherwise. A 2×2×2 k-mesh changed those of about 120 defects by 0.2% on average and 3% at most. Harder PAW files at 950 eV changed 115 defects' modes by 0.5% on average and 7% at most. Moving every atom changed three defects' by at most 0.2%. A mode near a band's edge can count as local in one cell and not in another, and one can be missed if it's weakly localised, above all in a gap, or if it lies mostly on a displaced neighbour. Under 1,000 cm⁻¹ HSE06's values, which come from its forces, are now and then rough. ", "definitions": "A local mode here lies outside the perfect crystal's phonon bands (over 1% above their top, or in a gap and 2.5% clear of them), and has at least 30% of its kinetic energy on the light atoms and their neighbours. The defect's other atoms may have modes of their own, which are given apart, and only where they were calculated and lie over 2% above the bands. The point group is that of the atoms within about 3 Å of the defect, to 0.05 Å. Modes that it makes degenerate are given as one, at their mean, since the cell's shape and its k-points can split them, and can lower the point group too. Wavenumbers are harmonic unless they're called anharmonic, and are for each element's commonest isotope. Whether a mode shows in infrared absorption or Raman scattering isn't calculated. A light atom's force constants and own wavenumbers are with every other atom held, along its three principal axes, and aren't lines of a spectrum. Its quartiles are those of the wavenumbers among which its kinetic energy along that axis is shared once all atoms move. Inside the host's bands these are rough, since they rest mostly on the perfect crystal's force constants, and are no sharp lines. A small v is a vacancy.", "notes": ["The perfect host's force constants were calculated with the PAW file Ge_d_GW in place of Ge_d."], "structure_in_r²SCAN": {"shape": "One N lies 0.47 Å from a 2-fold site of O, with 1 N at 1.37 Å and 2 Ge at 1.93 to 2.00 Å. One N lies between the sites, with 1 N at 1.37 Å and 2 Ge at 1.96 to 2.01 Å. A 2-fold site of O is empty, 2.73 Å from the N and 1.43 Å from the N. Those two atoms are 1.37 Å apart.", "point_group": "C1", "atoms_Å": {"N#1": "0.000 0.000 0.000", "N#2": "-0.173 1.174 -0.676", "Ge#3": "-1.006 -0.009 1.647", "Ge#4": "-1.882 2.038 -0.247", "Ge#5": "0.793 -1.788 -0.434", "Ge#6": "0.852 1.659 -2.332", "O#7": "0.633 -2.815 1.008", "O#8": "0.450 0.200 -3.167", "O#9": "-2.112 3.715 0.189", "O#10": "-2.260 1.122 1.195"}, "largest_force_left_eV/Å": 0.009}, "electrons_in_r²SCAN": {"net_spin_μB": 1, "moments_in_the_atoms'_spheres_μB": {"N#1": 0.34, "N#2": 0.37}, "least_gap_within_one_spin_at_the_k_point_eV": 2.9, "energies_of_other_net_spins_above_it_unrelaxed_eV": {"3 μB": 3.98}}, "top_of_the_host's_phonon_bands_in_r²SCAN": "985 cm⁻¹, from the force constants of a perfect cell of 126 sites. Those lack the long-range field of the longest longitudinal optical waves, which may lie higher, or in a gap. Without that field a gap among the optical bands can also close, and a mode in it then isn't listed.", "local_modes": [{"r²SCAN_wavenumber_cm⁻¹": 1146, "degeneracy": 1, "lies": "16% above the host's phonon bands", "motion": "It mainly stretches N#2–N#1.", "shares_of_its_kinetic_energy": {"N#1": 0.51, "N#2": 0.48}, "moves_for_a_longest_of_1": {"N#1": "0.13 -0.84 0.52", "N#2": "-0.12 0.81 -0.52"}, "changes_of_bonds_with_those_moves": {"N#1–N#2": 1.97, "N#2–Ge#4": -0.36, "N#2–Ge#6": -0.57, "N#1–Ge#3": -0.39, "N#1–Ge#5": -0.7}, "direction_of_N#1's_move": "59° from the c axis", "isotopes_in_r²SCAN": [{"change": "¹⁵N in place of ¹⁴N at N#2 and N#1", "wavenumber_cm⁻¹": 1108, "shift_cm⁻¹": -38.7}], "by_method_cm⁻¹": {"r²SCAN": 1146, "HSE06": 1219, "PBEsol": 1159, "RPBE": 1134}, "methods'_range_as_%_of_their_mean": 7.3}, {"r²SCAN_wavenumber_cm⁻¹": 808, "degeneracy": 1, "lies": "in the gap between the host's phonon bands, from 613 to 855 cm⁻¹", "shares_of_its_kinetic_energy": {"O#9": 0.3, "N#2": 0.25, "N#1": 0.24, "Ge#4": 0.04}, "moves_for_a_longest_of_1": {"N#1": "-0.59 0.37 0.66", "N#2": "0.74 -0.21 -0.59", "Ge#3": "0.03 -0.04 -0.04", "Ge#4": "-0.04 0.13 0.09", "O#7": "-0.02 0.06 -0.03", "O#8": "-0.06 -0.10 -0.04", "O#9": "0.36 -0.79 -0.49", "O#10": "-0.04 0.04 -0.01"}, "changes_of_bonds_with_those_moves": {"N#2–Ge#4": 0.98, "N#2–Ge#6": -0.86, "N#1–Ge#3": -0.92, "N#1–Ge#5": 0.74}, "direction_of_N#2's_move": "52° from the c axis", "isotopes_in_r²SCAN": [{"change": "¹⁵N in place of ¹⁴N at N#2 and N#1", "wavenumber_cm⁻¹": 799, "shift_cm⁻¹": -8.9}, {"change": "¹⁸O in place of ¹⁶O at O#9", "wavenumber_cm⁻¹": 801, "shift_cm⁻¹": -7.3}], "by_method_cm⁻¹": {"r²SCAN": 808, "HSE06": 828, "PBEsol": 780, "RPBE": 770}, "methods'_range_as_%_of_their_mean": 7.3}, {"r²SCAN_wavenumber_cm⁻¹": 787, "degeneracy": 1, "lies": "in the gap between the host's phonon bands, from 613 to 855 cm⁻¹", "shares_of_its_kinetic_energy": {"O#9": 0.33, "O#10": 0.16, "N#1": 0.15, "N#2": 0.14, "Ge#4": 0.05, "O#7": 0.04}, "moves_for_a_longest_of_1": {"N#1": "0.44 -0.26 -0.49", "N#2": "-0.52 0.19 0.44", "Ge#3": "-0.06 0.09 0.00", "Ge#4": "0.03 0.17 -0.03", "O#7": "0.07 -0.24 0.21", "O#9": "0.36 -0.77 -0.53", "O#10": "0.21 -0.47 0.45"}, "changes_of_bonds_with_those_moves": {"N#2–Ge#4": -0.59, "N#2–Ge#6": 0.61, "N#1–Ge#3": 0.67, "N#1–Ge#5": -0.54}, "isotopes_in_r²SCAN": [{"change": "¹⁵N in place of ¹⁴N at N#2 and N#1", "wavenumber_cm⁻¹": 774, "shift_cm⁻¹": -13.1}, {"change": "¹⁸O in place of ¹⁶O at O#9", "wavenumber_cm⁻¹": 762, "shift_cm⁻¹": -24.4}], "by_method_cm⁻¹": {"r²SCAN": 787, "HSE06": 806, "PBEsol": 757, "RPBE": 734}, "methods'_range_as_%_of_their_mean": 9.3}, {"r²SCAN_wavenumber_cm⁻¹": 419, "degeneracy": 1, "lies": "in the gap between the host's phonon bands, from 330 to 444 cm⁻¹", "shares_of_its_kinetic_energy": {"N#2": 0.33, "N#1": 0.28, "O#7": 0.12, "Ge#4": 0.02, "O#9": 0.02}, "moves_for_a_longest_of_1": {"N#1": "-0.15 0.77 -0.48", "N#2": "-0.42 0.65 -0.63", "Ge#3": "-0.04 -0.02 0.07", "Ge#4": "0.08 -0.08 -0.01", "Ge#5": "0.03 -0.03 -0.04", "O#7": "-0.43 0.17 0.32", "O#8": "-0.04 -0.01 0.04", "O#9": "-0.12 -0.18 0.11"}, "changes_of_bonds_with_those_moves": {"N#2–Ge#4": -0.62, "N#2–Ge#6": -0.49, "N#1–Ge#3": 0.41, "N#1–Ge#5": 0.68}, "direction_of_N#2's_move": "51° from the c axis", "isotopes_in_r²SCAN": [{"change": "¹⁵N in place of ¹⁴N at N#2 and N#1", "wavenumber_cm⁻¹": 410, "shift_cm⁻¹": -9.0}, {"change": "¹⁸O in place of ¹⁶O at O#7", "wavenumber_cm⁻¹": 415, "shift_cm⁻¹": -3.9}]}, {"r²SCAN_wavenumber_cm⁻¹": 351, "degeneracy": 1, "lies": "in the gap between the host's phonon bands, from 330 to 444 cm⁻¹", "shares_of_its_kinetic_energy": {"N#2": 0.59, "N#1": 0.09, "O#8": 0.07, "Ge#6": 0.06}, "moves_for_a_longest_of_1": {"N#1": "-0.33 0.02 -0.19", "N#2": "0.53 0.64 0.56", "Ge#3": "0.02 -0.04 0.03", "Ge#4": "-0.06 -0.02 -0.03", "Ge#6": "-0.08 -0.07 -0.09", "O#7": "-0.09 0.02 0.04", "O#8": "0.25 -0.08 -0.19", "O#9": "0.05 -0.04 0.10", "O#10": "0.04 0.03 0.04"}, "changes_of_bonds_with_those_moves": {"N#1–Ge#5": 0.15}, "direction_of_N#2's_move": "56° from the c axis", "isotopes_in_r²SCAN": [{"change": "¹⁵N in place of ¹⁴N at N#2 and N#1", "wavenumber_cm⁻¹": 343, "shift_cm⁻¹": -7.4}]}], "light_atoms_in_r²SCAN": [{"atom": "N#2", "neighbours_Å": {"N#1": 1.366, "Ge#4": 1.963, "Ge#6": 2.007}, "principal_axes": [{"axis": "0.07 -0.80 0.60", "force_constant_eV/Å²": 37.7, "own_wavenumber_cm⁻¹": 856, "quartiles_cm⁻¹": [420, 610, 1150]}, {"axis": "0.79 -0.32 -0.52", "force_constant_eV/Å²": 24.7, "own_wavenumber_cm⁻¹": 693, "quartiles_cm⁻¹": [610, 660, 810]}, {"axis": "0.61 0.50 0.61", "force_constant_eV/Å²": 5.54, "own_wavenumber_cm⁻¹": 328, "quartiles_cm⁻¹": [280, 350, 350]}]}, {"atom": "N#1", "neighbours_Å": {"N#2": 1.366, "Ge#3": 1.93, "Ge#5": 2.004}, "principal_axes": [{"axis": "0.14 -0.85 0.51", "force_constant_eV/Å²": 39.1, "own_wavenumber_cm⁻¹": 872, "quartiles_cm⁻¹": [420, 1150, 1150]}, {"axis": "-0.60 0.34 0.73", "force_constant_eV/Å²": 24.7, "own_wavenumber_cm⁻¹": 693, "quartiles_cm⁻¹": [610, 660, 810]}, {"axis": "0.79 0.41 0.46", "force_constant_eV/Å²": 4.71, "own_wavenumber_cm⁻¹": 302, "quartiles_cm⁻¹": [270, 330, 340]}]}], "bonds_by_method_Å": {"N#1–N#2": {"r²SCAN": 1.366, "HSE06": 1.357, "PBEsol": 1.357, "RPBE": 1.366}}, "host_crystal": {"primitive_cell_Å": ["4.9873 0.0000 0.0000", "-2.4936 4.3191 0.0000", "0.0000 0.0000 5.6746"], "supercell_matrices": {"72 sites": [[-1, -2, -1], [1, 2, -1], [2, 0, 1]]}}, "run_times": ["r²SCAN relaxation, force constants and local modes, in VASP, in the small cell (72 atoms): 16,553 s on 16 vCPUs (Intel Xeon).", "HSE06 relaxation and displacements, in VASP, in the small cell (72 atoms): 9,626 s on 32 vCPUs (Intel Xeon).", "PBEsol relaxation and displacements, in VASP, in the small cell (72 atoms): 1,823 s on 16 vCPUs (AMD EPYC).", "RPBE relaxation and displacements, in VASP, in the small cell (72 atoms): 1,692 s on 16 vCPUs (Intel Xeon).", "r²SCAN single point at another spin, in VASP, in the small cell (72 atoms): 198 s on 16 vCPUs (Intel Xeon)."]}